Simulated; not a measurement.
{"series": "Ag clusters on bare β-Mo₂N(001)", "what_changes": "the number of atoms", "about": "These values are gathered from the members' own records, and the series may have further members that aren't given here. A pair of members is compared in the methods that have both. The methods disagree on it if two put it in opposite orders, each by more than any stated margin, and it's otherwise too close to tell if one is within that margin. Signs are counted likewise. A percentage is null where the mean size is within the margin. Agreement between methods doesn't show that they're right.", "quantities": [{"quantity": "energy per atom over the bulk metal, in eV", "methods_and_checks": ["Slab DFT in our DFT code, on the lowest flat and heaped clusters that a search with learned potentials and DFT found. Each semilocal method relaxed those, and any hybrid's or VASP's values are single points. A positive binding is a gain. One that breaks or much stretches a bond of the slab counts as reacted, and is used only where no other was found, or where most clusters react. A cluster is heaped if an atom sits on top of others, or stands over 1.2 Å above one and clearly further from the slab, so an upright one counts. Any other is called flat, and can be tilted, puckered or even three-dimensional. Either may be a saddle. This method missed our own marks against measurements. In r²SCAN+rVV10, dimers' binding on metals had a median error of 47% (0.09 eV; always guessing the measured median gives 34%), too strong in 6 of 14, with the right sign in 10 of 11 changes over 0.1 eV. Lone atoms' binding, nearly all on metals, had a median error of 26% (0.53 eV; always guessing the measured median gives 15%), too strong in 21 of 26, with the right sign in 48 of 62 changes over 0.1 eV. Whether the flat cluster of six is the lower gave the observed wetting in 50 of 59 pairs, and wrongly said 'wets' in 9 and 'does not wet' in 0, while guessing that metals alone are wetted gets 50. No nitride, silica or passivated face was among these. The search can miss a form's lowest cluster, and the slab, its mesh or a sheet's cell can be too small. A search of twice the effort from another seed, on 25 random pairs whose surface mostly stays intact, ended over 0.1 eV lower for 8 of 129 structures and as much higher for 1 (by at most 1.2 eV, or 11% of that one's binding against free atoms). It found 6 forms that the first hadn't, and missed 3. With a denser mesh (and a metal one layer thicker) or a wider sheet, the binding per atom of 12 clusters of four against free atoms moved by at most 0.09 eV (2%). Heaped less flat moved by at most 0.11 eV (10% of its mean size), but for one case whose new search missed the lowest heap, by 2.0 eV."], "members": [{"member": "3 atoms", "note": "Its own record lists doubts.", "PBEsol": 0.27, "r²SCAN+rVV10": 0.37, "RPBE": 0.16}, {"member": "4 atoms", "note": "Its own record lists doubts.", "PBEsol": 0.15, "r²SCAN+rVV10": 0.24}, {"member": "5 atoms", "note": "Its own record lists doubts.", "PBEsol": 0.06, "r²SCAN+rVV10": 0.14, "RPBE": -0.03}, {"member": "6 atoms", "note": "Its own record lists doubts.", "PBEsol": 0.15, "r²SCAN+rVV10": 0.23, "RPBE": 0.06}], "agreement": {"margin": 0.04, "all methods": {"on_each_member's_sign": {"agree": 3, "disagree": 0, "too_close_to_tell": 1}, "on_each_pair's_order": {"agree": 5, "disagree": 0, "too_close_to_tell": 1}}, "r²SCAN+rVV10 against PBEsol": {"on_each_member's_sign": {"agree": 4, "disagree": 0}, "on_each_pair's_order": {"agree": 5, "disagree": 0, "too_close_to_tell": 1}, "mean_difference": 0.0875, "mean_absolute_difference_as_percent_of_the_mean_size": 55.6, "mean_absolute_difference_in_changes_between_members_as_percent_of_their_mean_size": 11.1}, "RPBE against PBEsol": {"on_each_member's_sign": {"agree": 2, "disagree": 0, "too_close_to_tell": 1}, "on_each_pair's_order": {"agree": 3, "disagree": 0}, "mean_difference": -0.0967, "mean_absolute_difference_as_percent_of_the_mean_size": 60.4, "mean_absolute_difference_in_changes_between_members_as_percent_of_their_mean_size": 9.5}}}, {"quantity": "binding of the last atom, against a lone adatom, in eV", "methods_and_checks": ["Slab DFT in our DFT code, on the lowest flat and heaped clusters that a search with learned potentials and DFT found. Each semilocal method relaxed those, and any hybrid's or VASP's values are single points. A positive binding is a gain. One that breaks or much stretches a bond of the slab counts as reacted, and is used only where no other was found, or where most clusters react. A cluster is heaped if an atom sits on top of others, or stands over 1.2 Å above one and clearly further from the slab, so an upright one counts. Any other is called flat, and can be tilted, puckered or even three-dimensional. Either may be a saddle. This method missed our own marks against measurements. In r²SCAN+rVV10, dimers' binding on metals had a median error of 47% (0.09 eV; always guessing the measured median gives 34%), too strong in 6 of 14, with the right sign in 10 of 11 changes over 0.1 eV. Lone atoms' binding, nearly all on metals, had a median error of 26% (0.53 eV; always guessing the measured median gives 15%), too strong in 21 of 26, with the right sign in 48 of 62 changes over 0.1 eV. Whether the flat cluster of six is the lower gave the observed wetting in 50 of 59 pairs, and wrongly said 'wets' in 9 and 'does not wet' in 0, while guessing that metals alone are wetted gets 50. No nitride, silica or passivated face was among these. The search can miss a form's lowest cluster, and the slab, its mesh or a sheet's cell can be too small. A search of twice the effort from another seed, on 25 random pairs whose surface mostly stays intact, ended over 0.1 eV lower for 8 of 129 structures and as much higher for 1 (by at most 1.2 eV, or 11% of that one's binding against free atoms). It found 6 forms that the first hadn't, and missed 3. With a denser mesh (and a metal one layer thicker) or a wider sheet, the binding per atom of 12 clusters of four against free atoms moved by at most 0.09 eV (2%). Heaped less flat moved by at most 0.11 eV (10% of its mean size), but for one case whose new search missed the lowest heap, by 2.0 eV."], "members": [{"member": "4 atoms", "note": "Its own record lists doubts.", "PBEsol": 0.42, "r²SCAN+rVV10": 0.5}, {"member": "5 atoms", "note": "Its own record lists doubts.", "PBEsol": 0.49, "r²SCAN+rVV10": 0.56}, {"member": "6 atoms", "note": "Its own record lists doubts.", "PBEsol": -0.43, "r²SCAN+rVV10": -0.31, "RPBE": -0.44}], "agreement": {"margin": 0.05, "all methods": {"on_each_member's_sign": {"agree": 3, "disagree": 0}, "on_each_pair's_order": {"agree": 3, "disagree": 0}}, "r²SCAN+rVV10 against PBEsol": {"on_each_member's_sign": {"agree": 3, "disagree": 0}, "on_each_pair's_order": {"agree": 3, "disagree": 0}, "mean_difference": 0.09, "mean_absolute_difference_as_percent_of_the_mean_size": 20.1, "mean_absolute_difference_in_changes_between_members_as_percent_of_their_mean_size": 5.4}}}, {"quantity": "heaped less flat, for the whole cluster (positive if flat is lower), in eV", "methods_and_checks": ["Slab DFT in our DFT code, on the lowest flat and heaped clusters that a search with learned potentials and DFT found. Each semilocal method relaxed those, and any hybrid's or VASP's values are single points. A positive binding is a gain. One that breaks or much stretches a bond of the slab counts as reacted, and is used only where no other was found, or where most clusters react. A cluster is heaped if an atom sits on top of others, or stands over 1.2 Å above one and clearly further from the slab, so an upright one counts. Any other is called flat, and can be tilted, puckered or even three-dimensional. Either may be a saddle. This method missed our own marks against measurements. In r²SCAN+rVV10, dimers' binding on metals had a median error of 47% (0.09 eV; always guessing the measured median gives 34%), too strong in 6 of 14, with the right sign in 10 of 11 changes over 0.1 eV. Lone atoms' binding, nearly all on metals, had a median error of 26% (0.53 eV; always guessing the measured median gives 15%), too strong in 21 of 26, with the right sign in 48 of 62 changes over 0.1 eV. Whether the flat cluster of six is the lower gave the observed wetting in 50 of 59 pairs, and wrongly said 'wets' in 9 and 'does not wet' in 0, while guessing that metals alone are wetted gets 50. No nitride, silica or passivated face was among these. The search can miss a form's lowest cluster, and the slab, its mesh or a sheet's cell can be too small. A search of twice the effort from another seed, on 25 random pairs whose surface mostly stays intact, ended over 0.1 eV lower for 8 of 129 structures and as much higher for 1 (by at most 1.2 eV, or 11% of that one's binding against free atoms). It found 6 forms that the first hadn't, and missed 3. With a denser mesh (and a metal one layer thicker) or a wider sheet, the binding per atom of 12 clusters of four against free atoms moved by at most 0.09 eV (2%). Heaped less flat moved by at most 0.11 eV (10% of its mean size), but for one case whose new search missed the lowest heap, by 2.0 eV."], "members": [{"member": "5 atoms", "note": "Its own record lists doubts.", "PBEsol": 1.8, "r²SCAN+rVV10": 1.69, "RPBE": 1.48}, {"member": "6 atoms", "note": "Its own record lists doubts.", "PBEsol": 0.89, "r²SCAN+rVV10": 0.84}], "agreement": {"margin": 0.05, "all methods": {"on_each_member's_sign": {"agree": 2, "disagree": 0}, "on_each_pair's_order": {"agree": 1, "disagree": 0}}, "r²SCAN+rVV10 against PBEsol": {"on_each_member's_sign": {"agree": 2, "disagree": 0}, "on_each_pair's_order": {"agree": 1, "disagree": 0}, "mean_difference": -0.08, "mean_absolute_difference_as_percent_of_the_mean_size": 5.9, "mean_absolute_difference_in_changes_between_members_as_percent_of_their_mean_size": 6.6}}}]}